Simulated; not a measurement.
{"property": "hyperfine couplings of a paramagnetic defect, as ESR and ENDOR would see them", "host": "wurtzite AlN", "formula": "AlN", "defect": "Ga on a site of Al next to Si on a site of Al", "symbol": "Ga_Al–Si_Al", "charge": 0, "spin_S": "1/2", "method": "HSE06 in the plane-wave PAW program VASP 6.6.1 (a patched build), in a supercell at a fixed spin. The starting structure and the spin came from an earlier search over sites, shapes and spins, in r²SCAN and HSE06 in our DFT code.", "no_result": "Its relaxation didn't converge, and ended with a force of 0.5 eV/Å. So it has no couplings here, which says nothing of the real defect's.", "run_times": ["a rough start in PBEsol or PBEsol+U, an HSE06 relaxation, and the couplings in HSE06 and then in the three other methods, and in PBEsol on a mesh, in VASP (160 atoms): 14,749 s on 16 vCPUs (Intel Xeon)."]}